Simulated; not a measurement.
{"series": "The ideal strength of fcc Ru in shear on (1 1 1) along [1 1 -2], by pressure", "what_changes": "the hydrostatic pressure", "about": "These values are gathered from the members' own records, and the series may have further members that aren't given here. A pair of members is compared in the methods that have both. The methods disagree on it if two put it in opposite orders, each by more than any stated margin, and it's otherwise too close to tell if one is within that margin. Signs are counted likewise. A percentage is null where the mean size is within the margin. Agreement between methods doesn't show that they're right.", "quantities": [{"quantity": "the peak stress, in GPa", "methods_and_checks": [{"for": ["-2 GPa", "4 GPa", "8 GPa"], "about": "The ideal strength is the first peak of the true stress against the engineering strain, along a path that keeps the cell's periodicity and the symmetry that the load leaves. It is an upper bound for a crystal with no defects, and real ones usually fail far below it. Each functional followed its own path in VASP 6.6.1 (a patched build). Values of this sort haven't been checked against measurements."}, {"for": ["0 GPa"], "about": "The ideal strength is the first peak of the true stress against the engineering strain, along a path that keeps the cell's periodicity and the symmetry that the load leaves. It is an upper bound for a crystal with no defects, and real ones usually fail far below it. Each functional followed its own path in VASP 6.6.1 (a patched build). On the cases calculated so far, the main method missed its check against published measurements, most of them taken from abstracts or at second hand: a crystal's lowest limit in shear differed from the stress at an indenter's first pop-in by 38% (1.9 GPa) at the median of 22 crystals, and was the higher in 12, and the order was right in 83% of the pairs whose measurements differ by over 30%."}], "members": [{"member": "-2 GPa", "note": "In r²SCAN the path becomes unstable at about 9.6% strain and 14.0 GPa, which is 60% of its highest stress, by a soft phonon at q = (0.5, 0.5, 0.5). Beyond that the crystal would leave this path. It may fail there, or turn into a less symmetric form that carries more, which wasn't followed.", "r2SCAN": 23.5, "PBEsol": 24.2, "RPBE": 20.9}, {"member": "0 GPa", "note": "In r²SCAN the path becomes unstable at about 9.6% strain and 14.3 GPa, which is 60% of its highest stress, by a soft phonon at q = (0.5, 0.5, 0.5). Beyond that the crystal would leave this path. It may fail there, or turn into a less symmetric form that carries more, which wasn't followed.", "r2SCAN": 23.9, "PBEsol": 24.6, "RPBE": 21.4}, {"member": "4 GPa", "note": "In r²SCAN the path becomes unstable at about 9.8% strain and 15.1 GPa, which is 61% of its highest stress, by a soft phonon at q = (0.5, 0.5, 0.5). Beyond that the crystal would leave this path. It may fail there, or turn into a less symmetric form that carries more, which wasn't followed.", "r2SCAN": 24.7, "PBEsol": 25.3, "RPBE": 22.2}, {"member": "8 GPa", "note": "In r²SCAN the path becomes unstable at about 10.1% strain and 16.0 GPa, which is 63% of its highest stress, by a soft phonon at q = (0.5, 0.5, 0.5). Beyond that the crystal would leave this path. It may fail there, or turn into a less symmetric form that carries more, which wasn't followed.", "r2SCAN": 25.4, "PBEsol": 26.1, "RPBE": 23.0}], "agreement": {"margin": 0.2, "all methods": {"on_each_member's_sign": {"agree": 4, "disagree": 0}, "on_each_pair's_order": {"agree": 6, "disagree": 0}}, "PBEsol against r2SCAN": {"on_each_member's_sign": {"agree": 4, "disagree": 0}, "on_each_pair's_order": {"agree": 6, "disagree": 0}, "mean_difference": 0.675, "mean_absolute_difference_as_percent_of_the_mean_size": 2.8, "mean_absolute_difference_in_changes_between_members_as_percent_of_their_mean_size": 4.6}, "RPBE against r2SCAN": {"on_each_member's_sign": {"agree": 4, "disagree": 0}, "on_each_pair's_order": {"agree": 6, "disagree": 0}, "mean_difference": -2.5, "mean_absolute_difference_as_percent_of_the_mean_size": 10.3, "mean_absolute_difference_in_changes_between_members_as_percent_of_their_mean_size": 9.2}}}, {"quantity": "the strain at the peak, in per cent", "methods_and_checks": [{"for": ["-2 GPa", "4 GPa", "8 GPa"], "about": "The ideal strength is the first peak of the true stress against the engineering strain, along a path that keeps the cell's periodicity and the symmetry that the load leaves. It is an upper bound for a crystal with no defects, and real ones usually fail far below it. Each functional followed its own path in VASP 6.6.1 (a patched build). Values of this sort haven't been checked against measurements."}, {"for": ["0 GPa"], "about": "The ideal strength is the first peak of the true stress against the engineering strain, along a path that keeps the cell's periodicity and the symmetry that the load leaves. It is an upper bound for a crystal with no defects, and real ones usually fail far below it. Each functional followed its own path in VASP 6.6.1 (a patched build). On the cases calculated so far, the main method missed its check against published measurements, most of them taken from abstracts or at second hand: a crystal's lowest limit in shear differed from the stress at an indenter's first pop-in by 38% (1.9 GPa) at the median of 22 crystals, and was the higher in 12, and the order was right in 83% of the pairs whose measurements differ by over 30%."}], "members": [{"member": "-2 GPa", "note": "In r²SCAN the path becomes unstable at about 9.6% strain and 14.0 GPa, which is 60% of its highest stress, by a soft phonon at q = (0.5, 0.5, 0.5). Beyond that the crystal would leave this path. It may fail there, or turn into a less symmetric form that carries more, which wasn't followed.", "r2SCAN": 21.0, "PBEsol": 21.0, "RPBE": 21.0}, {"member": "0 GPa", "note": "In r²SCAN the path becomes unstable at about 9.6% strain and 14.3 GPa, which is 60% of its highest stress, by a soft phonon at q = (0.5, 0.5, 0.5). Beyond that the crystal would leave this path. It may fail there, or turn into a less symmetric form that carries more, which wasn't followed.", "r2SCAN": 21.0, "PBEsol": 21.0, "RPBE": 21.0}, {"member": "4 GPa", "note": "In r²SCAN the path becomes unstable at about 9.8% strain and 15.1 GPa, which is 61% of its highest stress, by a soft phonon at q = (0.5, 0.5, 0.5). Beyond that the crystal would leave this path. It may fail there, or turn into a less symmetric form that carries more, which wasn't followed.", "r2SCAN": 21.0, "PBEsol": 21.0, "RPBE": 21.0}, {"member": "8 GPa", "note": "In r²SCAN the path becomes unstable at about 10.1% strain and 16.0 GPa, which is 63% of its highest stress, by a soft phonon at q = (0.5, 0.5, 0.5). Beyond that the crystal would leave this path. It may fail there, or turn into a less symmetric form that carries more, which wasn't followed.", "r2SCAN": 21.0, "PBEsol": 21.0, "RPBE": 21.0}], "agreement": {"margin": 2.0, "all methods": {"on_each_member's_sign": {"agree": 4, "disagree": 0}, "on_each_pair's_order": {"agree": 0, "disagree": 0, "too_close_to_tell": 6}}, "PBEsol against r2SCAN": {"on_each_member's_sign": {"agree": 4, "disagree": 0}, "on_each_pair's_order": {"agree": 0, "disagree": 0, "too_close_to_tell": 6}, "mean_difference": 0.0, "mean_absolute_difference_as_percent_of_the_mean_size": 0.0, "mean_absolute_difference_in_changes_between_members_as_percent_of_their_mean_size": null}, "RPBE against r2SCAN": {"on_each_member's_sign": {"agree": 4, "disagree": 0}, "on_each_pair's_order": {"agree": 0, "disagree": 0, "too_close_to_tell": 6}, "mean_difference": 0.0, "mean_absolute_difference_as_percent_of_the_mean_size": 0.0, "mean_absolute_difference_in_changes_between_members_as_percent_of_their_mean_size": null}}}]}